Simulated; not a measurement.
{"formula": "Li4FeNbPo2O12", "space_group": "P1", "property": "Bader charges", "method": {"name": "r²SCAN, with Bader's analysis of the density", "program": "our DFT code", "known_error": "In our tests on over 100 crystals, our DFT code's and VASP's mean charges of an element differed by 0.01 e in the median, and by about 0.3 e at most, in perchlorates, where our DFT code's match a calculation with all the electrons."}, "notes": ["Sites are numbered by element in the order of the structure's list, and are given only where an element's atoms differ by 0.05 e or more.", "A Bader charge is not an oxidation state: in a salt it's usually smaller, and in an alloy it also counts how the atoms share the space.", "Our own script averages the atoms' charges, and gives any maximum of the density on a bond between two like atoms of a non-metal or metalloid to those atoms.", "The values leave out spin–orbit coupling.", "The remaining notes are on the crystal's structure and ground state.", "Nearly all the compounds of Po from which the hull is built are copies of like elements' compounds, so a missing competing phase is likelier than usual.", "r²SCAN can choose the wrong magnetic order, or give one to a crystal that really has none."], "caution": "The crystal's structure or ground state is in some doubt; see the notes after the results.", "structure": {"cell": {"a": 5.163, "b": 5.549, "c": 7.593, "alpha": 95.51, "beta": 89.83, "gamma": 90.04}, "sites": [["Li", "1a", 0, 0, 0], ["Li", "1a", 0.0031, 0.986, 0.5289], ["Li", "1a", 0.4952, 0.4461, 0.0078], ["Li", "1a", 0.4999, 0.3237, 0.5914], ["Fe", "1a", 0.9984, 0.4041, 0.8067], ["Nb", "1a", 0.4991, 0.8951, 0.2944], ["Po", "1a", 0.5038, 0.8839, 0.7969], ["Po", "1a", 0.9972, 0.4076, 0.308], ["O", "1a", 0.1292, 0.3718, 0.0566], ["O", "1a", 0.1815, 0.724, 0.3828], ["O", "1a", 0.1835, 0.0797, 0.7483], ["O", "1a", 0.3078, 0.1958, 0.3812], ["O", "1a", 0.3238, 0.555, 0.7539], ["O", "1a", 0.3589, 0.8825, 0.0598], ["O", "1a", 0.6379, 0.8991, 0.5436], ["O", "1a", 0.6626, 0.5744, 0.2354], ["O", "1a", 0.7002, 0.2008, 0.8683], ["O", "1a", 0.8179, 0.6993, 0.8789], ["O", "1a", 0.8094, 0.0715, 0.2397], ["O", "1a", 0.8687, 0.374, 0.5581]], "relaxed_in": "r²SCAN", "starting_structure": "a guess, made by putting other elements into another crystal's structure, with its cell estimated from like compounds, by learned potentials and a fit to DFT's volumes"}, "values": {"mean_charges_e": {"Li": 0.9, "Fe": 1.93, "Nb": 2.91, "Po": 2.98, "O": -1.2}, "charges_of_unlike_sites_e": {"Po1": 2.95, "Po2": 3.0, "O1": -1.17, "O2": -1.2, "O3": -1.21, "O4": -1.24, "O5": -1.19, "O6": -1.21, "O7": -1.24, "O8": -1.2, "O9": -1.22, "O10": -1.16, "O11": -1.2, "O12": -1.18}, "mean_basin_volumes_Å3": {"Li": 3.0, "Fe": 7.4, "Nb": 8.9, "Po": 12.0, "O": 13.7}}, "ground_state": {"method": "r²SCAN", "program": "our DFT code", "energy_above_hull_meV_per_atom": 96, "magnetic_order": "antiferromagnetic"}, "notes_on_the_results": {"notes": ["The remaining notes are on the crystal's structure and ground state.", "The ground state's band edges weren't searched for again with spin–orbit coupling, so its gap with that may be too wide.", "Without a U, the gap in r²SCAN of a compound with moments on an open d shell can be several times too narrow."]}, "run_times": {"this_property": ["Our DFT code, r²SCAN single point with Bader charges (40 atoms, 100 k-points, spin-polarised): 4.7 min on 16 vCPUs (Intel Xeon)."]}}